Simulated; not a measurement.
{"series": "added H, on bare ZrN(100)", "what_changes": "the coverage", "about": "These values are gathered from the members' own records, and the series may have further members that aren't given here. A pair of members is compared in the methods that have both. The methods disagree on it if two put it in opposite orders, each by more than any stated margin, and it's otherwise too close to tell if one is within that margin. Signs are counted likewise. A percentage is null where the mean size is within the margin. Agreement between methods doesn't show that they're right.", "quantities": [{"quantity": "the mean energy of 1/2 H₂(g) → H(surface), in eV", "methods_and_checks": ["r²SCAN+rVV10, on the lowest structures that a search on learned potentials and DFT's relaxations found. A mean or a change counts from the starting surface. RPBE and rev-vdW-DF2 are single points on the r²SCAN+rVV10 structures and lattice, and of those only rev-vdW-DF2 has dispersion. The cell keeps the untreated lattice, so a modified layer can be strained. Energies have no zero-point, thermal or spin–orbit terms, and none is a barrier. These values haven't been checked against measurements."], "members": [{"member": "1.2 per nm², or 1/8 for each (1×1) cell of the unreconstructed face", "note": "The added atoms lie on the surface, and break none of its back bonds.", "r²SCAN+rVV10": -0.28, "RPBE": -0.03, "rev-vdW-DF2": -0.09}, {"member": "2.4 per nm², or 1/4 for each (1×1) cell of the unreconstructed face", "note": "The added atoms lie on the surface, and break none of its back bonds.", "r²SCAN+rVV10": -0.22, "RPBE": 0.03, "rev-vdW-DF2": -0.04}, {"member": "4.8 per nm², or 1/2 for each (1×1) cell of the unreconstructed face", "note": "Back bonds broken in the cell: 1. Added atoms that lie beneath a neighbour: 0.", "r²SCAN+rVV10": -0.14, "RPBE": 0.12, "rev-vdW-DF2": 0.01}, {"member": "7.2 per nm², or 3/4 for each (1×1) cell of the unreconstructed face", "note": "Back bonds broken in the cell: 1. Added atoms that lie beneath a neighbour: 0.", "r²SCAN+rVV10": -0.13, "RPBE": 0.14, "rev-vdW-DF2": 0.02}, {"member": "9.5 per nm², or 1 for each (1×1) cell of the unreconstructed face", "note": "The added atoms lie on the surface, and break none of its back bonds.", "r²SCAN+rVV10": -0.15, "RPBE": 0.11, "rev-vdW-DF2": 0.0}, {"member": "14.3 per nm², or 3/2 for each (1×1) cell of the unreconstructed face", "note": "Back bonds broken in the cell: 6. Added atoms that lie beneath a neighbour, other than H on N, O or a halogen: 0. New bonds among the surface's own atoms: 1 Zr–N. Formed, and still on the surface: 1 NH₃ (1 bonded to an atom of the surface).", "r²SCAN+rVV10": -0.13, "RPBE": 0.06, "rev-vdW-DF2": -0.04}, {"member": "19.1 per nm², or 2 for each (1×1) cell of the unreconstructed face", "note": "Back bonds broken in the cell: 8. Added atoms that lie beneath a neighbour, other than H on N, O or a halogen: 0. Formed, and still on the surface: 1 NH₃ (1 bonded to an atom of the surface).", "r²SCAN+rVV10": -0.14, "RPBE": 0.05, "rev-vdW-DF2": -0.05}, {"member": "28.6 per nm², or 3 for each (1×1) cell of the unreconstructed face", "note": "Back bonds broken in the cell: 10. Added atoms that lie beneath a neighbour, other than H on N, O or a halogen: 4. Formed, and still on the surface: 2 NH₃ (2 bonded to an atom of the surface). Its own record lists a doubt.", "r²SCAN+rVV10": -0.14, "RPBE": 0.07, "rev-vdW-DF2": -0.04}], "agreement": {"margin": 0.03, "all methods": {"on_each_member's_sign": {"agree": 0, "disagree": 6, "too_close_to_tell": 2}, "on_each_pair's_order": {"agree": 10, "disagree": 0, "too_close_to_tell": 18}}, "RPBE against r²SCAN+rVV10": {"on_each_member's_sign": {"agree": 0, "disagree": 6, "too_close_to_tell": 2}, "on_each_pair's_order": {"agree": 11, "disagree": 0, "too_close_to_tell": 17}, "mean_difference": 0.235, "mean_absolute_difference_as_percent_of_the_mean_size": 141.4, "mean_absolute_difference_in_changes_between_members_as_percent_of_their_mean_size": 69.3}, "rev-vdW-DF2 against r²SCAN+rVV10": {"on_each_member's_sign": {"agree": 5, "disagree": 0, "too_close_to_tell": 3}, "on_each_pair's_order": {"agree": 10, "disagree": 0, "too_close_to_tell": 18}, "mean_difference": 0.138, "mean_absolute_difference_as_percent_of_the_mean_size": 82.7, "mean_absolute_difference_in_changes_between_members_as_percent_of_their_mean_size": 85.0}}}, {"quantity": "the change of the work function, in eV", "methods_and_checks": [{"for": ["1.2 per nm², or 1/8 for each (1×1) cell of the unreconstructed face", "2.4 per nm², or 1/4 for each (1×1) cell of the unreconstructed face", "9.5 per nm², or 1 for each (1×1) cell of the unreconstructed face"], "about": "r²SCAN+rVV10, on the lowest structures that a search on learned potentials and DFT's relaxations found. A mean or a change counts from the starting surface. RPBE and rev-vdW-DF2 are single points on the r²SCAN+rVV10 structures and lattice, and of those only rev-vdW-DF2 has dispersion. The cell keeps the untreated lattice, so a modified layer can be strained. Energies have no zero-point, thermal or spin–orbit terms, and none is a barrier. These values haven't been checked against measurements."}, {"for": ["4.8 per nm², or 1/2 for each (1×1) cell of the unreconstructed face", "7.2 per nm², or 3/4 for each (1×1) cell of the unreconstructed face", "14.3 per nm², or 3/2 for each (1×1) cell of the unreconstructed face", "19.1 per nm², or 2 for each (1×1) cell of the unreconstructed face", "28.6 per nm², or 3 for each (1×1) cell of the unreconstructed face"], "about": "r²SCAN+rVV10, on the lowest structures that a search on learned potentials and DFT's relaxations found. A mean or a change counts from the starting surface. RPBE and rev-vdW-DF2 are single points on the r²SCAN+rVV10 structures and lattice, and of those only rev-vdW-DF2 has dispersion. The cell keeps the untreated lattice, so a modified layer can be strained. Energies have no zero-point, thermal or spin–orbit terms, and none is a barrier. These values haven't been checked against measurements. A rebuilt layer's shift of levels depends on the structure that its search ended in, which all the methods share. In 76 such layers a second search moved it by a mean 22% (0.24 eV) in r²SCAN+rVV10, and by up to 2 eV, with a change of sign. It moved 78 plain overlayers' shifts by a mean 4%, and seven of those by 0.05 to 0.5 eV."}], "members": [{"member": "1.2 per nm², or 1/8 for each (1×1) cell of the unreconstructed face", "r²SCAN+rVV10": 0.79, "RPBE": 0.84, "rev-vdW-DF2": 0.73}, {"member": "2.4 per nm², or 1/4 for each (1×1) cell of the unreconstructed face", "r²SCAN+rVV10": 1.64, "RPBE": 1.71, "rev-vdW-DF2": 1.53}, {"member": "4.8 per nm², or 1/2 for each (1×1) cell of the unreconstructed face", "r²SCAN+rVV10": 1.39, "RPBE": 1.42, "rev-vdW-DF2": 1.25}, {"member": "7.2 per nm², or 3/4 for each (1×1) cell of the unreconstructed face", "r²SCAN+rVV10": 1.86, "RPBE": 1.88, "rev-vdW-DF2": 1.69}, {"member": "9.5 per nm², or 1 for each (1×1) cell of the unreconstructed face", "r²SCAN+rVV10": 2.34, "RPBE": 2.37, "rev-vdW-DF2": 2.14}, {"member": "14.3 per nm², or 3/2 for each (1×1) cell of the unreconstructed face", "r²SCAN+rVV10": 1.48, "RPBE": 1.51, "rev-vdW-DF2": 1.28}, {"member": "19.1 per nm², or 2 for each (1×1) cell of the unreconstructed face", "r²SCAN+rVV10": 1.46, "RPBE": 1.51, "rev-vdW-DF2": 1.25}, {"member": "28.6 per nm², or 3 for each (1×1) cell of the unreconstructed face", "note": "Its own record lists a doubt.", "r²SCAN+rVV10": 1.46, "RPBE": 1.51, "rev-vdW-DF2": 1.23}], "agreement": {"margin": 0.03, "all methods": {"on_each_member's_sign": {"agree": 8, "disagree": 0}, "on_each_pair's_order": {"agree": 22, "disagree": 0, "too_close_to_tell": 6}}, "RPBE against r²SCAN+rVV10": {"on_each_member's_sign": {"agree": 8, "disagree": 0}, "on_each_pair's_order": {"agree": 25, "disagree": 0, "too_close_to_tell": 3}, "mean_difference": 0.0413, "mean_absolute_difference_as_percent_of_the_mean_size": 2.7, "mean_absolute_difference_in_changes_between_members_as_percent_of_their_mean_size": 3.9}, "rev-vdW-DF2 against r²SCAN+rVV10": {"on_each_member's_sign": {"agree": 8, "disagree": 0}, "on_each_pair's_order": {"agree": 22, "disagree": 0, "too_close_to_tell": 6}, "mean_difference": -0.165, "mean_absolute_difference_as_percent_of_the_mean_size": 10.6, "mean_absolute_difference_in_changes_between_members_as_percent_of_their_mean_size": 13.8}}}, {"quantity": "the energy to take off ZrH(g), in eV", "methods_and_checks": ["r²SCAN+rVV10. Each value is one local removal from the lowest structure that a search found, with ligands from within 5 Å. What stays behind was only relaxed, so a value is an upper bound, and can jump by several eV between members with the atom that was within reach and how well its hole heals. All the methods share those structures, so their agreement doesn't make such a jump a trend in etching. None has been checked against a measurement. RPBE and rev-vdW-DF2 are single points on the r²SCAN+rVV10 structures and lattice, and of those only rev-vdW-DF2 has dispersion. The cell keeps the untreated lattice, so a modified layer can be strained. Energies have no zero-point, thermal or spin–orbit terms, and none is a barrier."], "members": [{"member": "1.2 per nm², or 1/8 for each (1×1) cell of the unreconstructed face", "note": "Bonds cut: 5 Zr–N. It had 1 of its 1 ligand already.", "r²SCAN+rVV10": 8.63, "RPBE": 7.74, "rev-vdW-DF2": 8.97}, {"member": "2.4 per nm², or 1/4 for each (1×1) cell of the unreconstructed face", "note": "Bonds cut: 5 Zr–N. It had 1 of its 1 ligand already.", "r²SCAN+rVV10": 8.5, "RPBE": 7.61, "rev-vdW-DF2": 8.86}], "agreement": {"margin": 0.03, "all methods": {"on_each_member's_sign": {"agree": 2, "disagree": 0}, "on_each_pair's_order": {"agree": 1, "disagree": 0}}, "RPBE against r²SCAN+rVV10": {"on_each_member's_sign": {"agree": 2, "disagree": 0}, "on_each_pair's_order": {"agree": 1, "disagree": 0}, "mean_difference": -0.89, "mean_absolute_difference_as_percent_of_the_mean_size": 10.4, "mean_absolute_difference_in_changes_between_members_as_percent_of_their_mean_size": 0.0}, "rev-vdW-DF2 against r²SCAN+rVV10": {"on_each_member's_sign": {"agree": 2, "disagree": 0}, "on_each_pair's_order": {"agree": 1, "disagree": 0}, "mean_difference": 0.35, "mean_absolute_difference_as_percent_of_the_mean_size": 4.1, "mean_absolute_difference_in_changes_between_members_as_percent_of_their_mean_size": 15.4}}}, {"quantity": "the energy to take off Zr(g), in eV", "methods_and_checks": ["r²SCAN+rVV10. Each value is one local removal from the lowest structure that a search found, with ligands from within 5 Å. What stays behind was only relaxed, so a value is an upper bound, and can jump by several eV between members with the atom that was within reach and how well its hole heals. All the methods share those structures, so their agreement doesn't make such a jump a trend in etching. None has been checked against a measurement. RPBE and rev-vdW-DF2 are single points on the r²SCAN+rVV10 structures and lattice, and of those only rev-vdW-DF2 has dispersion. The cell keeps the untreated lattice, so a modified layer can be strained. Energies have no zero-point, thermal or spin–orbit terms, and none is a barrier."], "members": [{"member": "4.8 per nm², or 1/2 for each (1×1) cell of the unreconstructed face", "note": "Bonds cut: 4 Zr–N and 4 Zr–H.", "r²SCAN+rVV10": 9.2, "RPBE": 8.52, "rev-vdW-DF2": 9.96}, {"member": "7.2 per nm², or 3/4 for each (1×1) cell of the unreconstructed face", "note": "Bonds cut: 5 Zr–N and 1 Zr–H.", "r²SCAN+rVV10": 8.67, "RPBE": 7.87, "rev-vdW-DF2": 9.38}, {"member": "9.5 per nm², or 1 for each (1×1) cell of the unreconstructed face", "note": "Bonds cut: 5 Zr–N and 2 Zr–H.", "r²SCAN+rVV10": 10.47, "RPBE": 9.51, "rev-vdW-DF2": 11.13}, {"member": "14.3 per nm², or 3/2 for each (1×1) cell of the unreconstructed face", "note": "Bonds cut: 4 Zr–N and 4 Zr–H.", "r²SCAN+rVV10": 8.75, "RPBE": 7.99, "rev-vdW-DF2": 9.37}, {"member": "19.1 per nm², or 2 for each (1×1) cell of the unreconstructed face", "note": "Bonds cut: 5 Zr–N and 1 Zr–H.", "r²SCAN+rVV10": 8.5, "RPBE": 7.63, "rev-vdW-DF2": 9.12}, {"member": "28.6 per nm², or 3 for each (1×1) cell of the unreconstructed face", "note": "Bonds cut: 4 Zr–N and 4 Zr–H. Its own record lists a doubt.", "r²SCAN+rVV10": 10.17, "RPBE": 8.95, "rev-vdW-DF2": 10.58}], "agreement": {"margin": 0.03, "all methods": {"on_each_member's_sign": {"agree": 6, "disagree": 0}, "on_each_pair's_order": {"agree": 14, "disagree": 0, "too_close_to_tell": 1}}, "RPBE against r²SCAN+rVV10": {"on_each_member's_sign": {"agree": 6, "disagree": 0}, "on_each_pair's_order": {"agree": 15, "disagree": 0}, "mean_difference": -0.882, "mean_absolute_difference_as_percent_of_the_mean_size": 9.5, "mean_absolute_difference_in_changes_between_members_as_percent_of_their_mean_size": 22.8}, "rev-vdW-DF2 against r²SCAN+rVV10": {"on_each_member's_sign": {"agree": 6, "disagree": 0}, "on_each_pair's_order": {"agree": 14, "disagree": 0, "too_close_to_tell": 1}, "mean_difference": 0.63, "mean_absolute_difference_as_percent_of_the_mean_size": 6.8, "mean_absolute_difference_in_changes_between_members_as_percent_of_their_mean_size": 13.9}}}, {"quantity": "the energy to take off NH₃(g), in eV", "methods_and_checks": ["r²SCAN+rVV10. Each value is one local removal from the lowest structure that a search found, with ligands from within 5 Å. What stays behind was only relaxed, so a value is an upper bound, and can jump by several eV between members with the atom that was within reach and how well its hole heals. All the methods share those structures, so their agreement doesn't make such a jump a trend in etching. None has been checked against a measurement. RPBE and rev-vdW-DF2 are single points on the r²SCAN+rVV10 structures and lattice, and of those only rev-vdW-DF2 has dispersion. The cell keeps the untreated lattice, so a modified layer can be strained. Energies have no zero-point, thermal or spin–orbit terms, and none is a barrier."], "members": [{"member": "4.8 per nm², or 1/2 for each (1×1) cell of the unreconstructed face", "note": "Bonds cut: 5 Zr–N and 6 Zr–H. It had none of its 3 ligands, and took 3 from other atoms.", "r²SCAN+rVV10": 3.21, "RPBE": 1.63, "rev-vdW-DF2": 2.78}, {"member": "7.2 per nm², or 3/4 for each (1×1) cell of the unreconstructed face", "note": "Bonds cut: 5 Zr–N and 6 Zr–H. It had none of its 3 ligands, and took 3 from other atoms.", "r²SCAN+rVV10": 3.26, "RPBE": 1.6, "rev-vdW-DF2": 2.78}, {"member": "9.5 per nm², or 1 for each (1×1) cell of the unreconstructed face", "note": "Bonds cut: 5 Zr–N and 6 Zr–H. It had none of its 3 ligands, and took 3 from other atoms.", "r²SCAN+rVV10": 3.39, "RPBE": 1.76, "rev-vdW-DF2": 2.91}, {"member": "14.3 per nm², or 3/2 for each (1×1) cell of the unreconstructed face", "note": "Bonds cut: 1 Zr–N. It had 3 of its 3 ligands already.", "r²SCAN+rVV10": 1.68, "RPBE": 1.06, "rev-vdW-DF2": 1.56}, {"member": "19.1 per nm², or 2 for each (1×1) cell of the unreconstructed face", "note": "Bonds cut: 1 Zr–N. It had 3 of its 3 ligands already.", "r²SCAN+rVV10": 1.54, "RPBE": 0.87, "rev-vdW-DF2": 1.42}, {"member": "28.6 per nm², or 3 for each (1×1) cell of the unreconstructed face", "note": "Bonds cut: 1 Zr–N. It had 3 of its 3 ligands already. Its own record lists a doubt.", "r²SCAN+rVV10": 1.49, "RPBE": 0.76, "rev-vdW-DF2": 1.4}], "agreement": {"margin": 0.03, "all methods": {"on_each_member's_sign": {"agree": 6, "disagree": 0}, "on_each_pair's_order": {"agree": 13, "disagree": 0, "too_close_to_tell": 2}}, "RPBE against r²SCAN+rVV10": {"on_each_member's_sign": {"agree": 6, "disagree": 0}, "on_each_pair's_order": {"agree": 14, "disagree": 0, "too_close_to_tell": 1}, "mean_difference": -1.15, "mean_absolute_difference_as_percent_of_the_mean_size": 47.3, "mean_absolute_difference_in_changes_between_members_as_percent_of_their_mean_size": 55.2}, "rev-vdW-DF2 against r²SCAN+rVV10": {"on_each_member's_sign": {"agree": 6, "disagree": 0}, "on_each_pair's_order": {"agree": 13, "disagree": 0, "too_close_to_tell": 2}, "mean_difference": -0.287, "mean_absolute_difference_as_percent_of_the_mean_size": 11.8, "mean_absolute_difference_in_changes_between_members_as_percent_of_their_mean_size": 20.6}}}]}